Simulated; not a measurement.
{"material": "P2₁/m ZrS₃(001) on P3₁21 Se(10-10)", "family": "junctions of semiconductors and insulators", "design": {"substrate": "Se", "film": "ZrS3", "fit": 1}, "method": "One abrupt interface between two stoichiometric slabs in vacuum, at 0 K, with the film strained to the substrate. Indices are on the axes of each space group's standard setting. Each crystal was relaxed beforehand in r²SCAN+rVV10 in VASP. The learned potential PET-MAD ranked its faces and endings, and with D3 chose the arrangement, and but for magnetic metals and some other magnets set the film's thinning and inner displacements and each slab's far face, which DFT holds as they are. r²SCAN+rVV10 in our DFT code (PAW, 480 eV, dipole correction) relaxed up to 6 Å on each side of the interface, and the same atoms of each slab alone, for up to three pairs of endings. The values are those of the pair with the highest work of separation less the cost of its two cuts, which is the potential's less what the bare slabs gain in DFT. Band edges are those of the unstrained bulk crystals in HSE06, plus any spin–orbit shift from r²SCAN in VASP, lined up by the atoms' potentials in each slab's middle, and followed to the interface along any field there.", "check_against_measurements": {"summary": "The valence offsets were compared with published measurements on 103 pairs, whatever face was measured, and the conduction offsets on 40, many of them derived from measured gaps. They were 0.91 and 0.93 eV off (root mean square). Half of the valence offsets were within 0.38 eV, but 19 missed by over 1 eV, and the worst by 3.9 eV. Sorted afterwards, those with a face that is said to be made neutral by a partly filled plane, or with a warning of a field, did no better than predicting no change, and those with a gap of over 6 eV were about 1.2 eV off. The work and the dipole are unchecked. About a fifth of the library was added after this comparison: most of its magnets, ordered alloys and semimetals, every crystal of over 24 atoms, and those with Pr, Nd or a noble gas.", "properties": {"valence offset": {"bar": "missed, with a mean error in a change of 0.92 eV, against a bar of 0.35 and 1.76 for predicting no change", "least_change_taken_as_resolved": "0.95 eV"}, "conduction offset": {"bar": "missed, with a mean error in a change of 0.70 eV, against a bar of 0.35 and 1.42 for predicting no change", "least_change_taken_as_resolved": "0.95 eV"}}}, "warnings": ["Nothing tests how far the two crystals would react in time, or whether this interface could be grown. Other faces, endings or oxygen contents can give very different values."], "substrate": {"formula": "Se", "space_group": "P3_121", "lattice_lengths_A": [4.312, 4.312, 5.031], "face": "(10-10)", "cells_in_the_ending": 1, "outer_planes_before_relaxing": "Se, Se at 0.9 Å, Se at 1.7 Å", "hse06_gap_eV": 1.57, "r2scan_rvv10_gap_without_spin_orbit_coupling_eV": 1.09, "spin_orbit_coupling_included": true, "bare_ionisation_energy_eV": 5.42, "bare_electron_affinity_eV": 3.85}, "film": {"formula": "ZrS3", "space_group": "P2_1/m", "lattice_lengths_A": [5.143, 3.637, 9.022], "face": "(001)", "cells_in_the_ending": 1, "outer_planes_before_relaxing": "S₂, Zr at 1.6 Å, S at 2.5 Å", "on_the_relaxed_bare_face": "each element's outermost atom lies at a depth of 0.0 Å for S and 1.6 Å for Zr", "note": "The lattice lengths are the unstrained crystal's, and the bare levels the strained film's.", "hse06_gap_eV": 1.97, "r2scan_rvv10_gap_without_spin_orbit_coupling_eV": 1.43, "spin_orbit_coupling_included": true, "bare_ionisation_energy_eV": 6.56, "bare_electron_affinity_eV": 4.59}, "fit": "6 cells of ZrS₃(001) on 5 of Se(10-10), with [100] along [0001], in 108.5 Å² and 234 atoms; the film is strained by −1.2% and −2.2% in the plane and +1.2% along its normal", "values": {"valence_offset_eV": -1.23, "conduction_offset_eV": -0.84, "work_of_separation_J_per_m2": 0.26, "shortest_distance_across_A": 3.37, "interface_dipole_eV": -0.09, "alignment": "staggered (type II), with the lower conduction edge in ZrS₃ and the higher valence edge in Se"}, "standard_errors": {}, "definitions": {"valence_offset_eV": "The film's valence edge less the substrate's.", "conduction_offset_eV": "The film's conduction edge less the substrate's.", "work_of_separation_J_per_m2": "The energy to part the interface into two relaxed slabs, with the film still strained.", "shortest_distance_across_A": "The shortest distance between an atom of the substrate and one of the film.", "interface_dipole_eV": "How far joining raises the film's levels against the substrate's, from where a common vacuum level puts them."}, "search": ["the learned potential PET-MAD, with D3's dispersion, relaxed 32 placings, and has a work of separation of 0.26 J/m² for this one", "Se ends, before relaxing and in one cell of its face, in Se, Se at 0.9 Å, Se at 1.7 Å", "ZrS₃ ends, before relaxing and in one cell of its face, in S₂, Zr at 1.6 Å, S at 2.5 Å"], "other_endings": [], "bonding": "shortest distance across 3.37 Å (S–Se, the film's atom first); contacts within 1.17 times their covalent radii and 0.7 Å of both atoms' shortest: none", "structure": {"cell_A": [[0.0, 5.031, 0.0], [-21.56, 0.0, 0.0], [0.0, 0.0, 61.44]], "symbols": "Se Se Se Se Se Se Se Se Se Se Se Se Se Se Se Se Se Se Se Se Se Se Se Se Se Se Se Se Se Se Se Se Se Se Se Se Se Se Se Se Se Se Se Se Se Se Se Se Se Se Se Se Se Se Se Se Se Se Se Se Se Se Se Se Se Se Se Se Se Se Se Se Se Se Se Se Se Se Se Se Se Se Se Se Se Se Se Se Se Se S S Zr S S Zr S S S S Zr S S Zr S S S S Zr S S Zr S S S S Zr S S Zr S S S S Zr S S Zr S S S S Zr S S Zr S S S S Zr S S Zr S S S S Zr S S Zr S S S S Zr S S Zr S S S S Zr S S Zr S S S S Zr S S Zr S S S S Zr S S Zr S S S S Zr S S Zr S S S S Zr S S Zr S S S S Zr S S Zr S S S S Zr S S Zr S S S S Zr S S Zr S S S S Zr S S Zr S S", "substrate_atoms": 90, "positions_from_the_learned_potential_A": [[-14.65, 4.93, 6.85], [-16.06, 1.6, 7.63], [-14.63, 3.26, 8.55], [-16.79, 5.02, 10.73], [-13.92, 1.68, 11.58], [-16.76, 3.35, 12.43], [-14.6, 0.0, 14.46], [-16.07, 1.68, 15.31], [-14.6, 3.35, 16.16], [-16.76, 0.0, 18.2], [-13.92, 1.68, 19.05], [-16.76, 3.35, 19.9], [-14.6, 0.0, 21.93], [-16.05, 1.69, 22.78], [-14.61, 3.36, 23.63], [-16.79, 0.05, 25.71], [-13.87, 1.72, 26.64], [-16.84, 3.42, 27.39], [-10.33, 4.93, 6.85], [-11.75, 1.6, 7.63], [-10.32, 3.26, 8.55], [-12.48, 5.02, 10.73], [-9.61, 1.68, 11.58], [-12.44, 3.35, 12.43], [-10.29, 0.0, 14.46], [-11.76, 1.68, 15.31], [-10.29, 3.35, 16.16], [-12.44, 0.0, 18.2], [-9.61, 1.68, 19.05], [-12.44, 3.35, 19.9], [-10.29, 0.0, 21.93], [-11.74, 1.68, 22.79], [-10.29, 3.36, 23.63], [-12.43, 0.04, 25.75], [-9.62, 1.73, 26.67], [-12.46, 3.42, 27.45], [-6.02, 4.93, 6.85], [-7.44, 1.6, 7.63], [-6.0, 3.26, 8.55], [-8.17, 5.02, 10.73], [-5.29, 1.68, 11.58], [-8.13, 3.35, 12.43], [-5.98, 0.0, 14.46], [-7.45, 1.68, 15.31], [-5.98, 3.35, 16.16], [-8.13, 0.0, 18.2], [-5.29, 1.68, 19.05], [-8.13, 3.35, 19.9], [-5.98, 0.0, 21.93], [-7.43, 1.68, 22.78], [-5.99, 3.37, 23.64], [-8.17, 0.05, 25.8], [-5.4, 1.75, 26.67], [-8.22, 3.44, 27.51], [-1.71, 4.93, 6.85], [-3.13, 1.6, 7.63], [-1.69, 3.26, 8.55], [-3.86, 5.02, 10.73], [-0.98, 1.68, 11.58], [-3.82, 3.35, 12.43], [-1.66, 0.0, 14.46], [-3.14, 1.68, 15.31], [-1.66, 3.35, 16.16], [-3.82, 0.0, 18.2], [-0.98, 1.68, 19.05], [-3.82, 3.35, 19.9], [-1.66, 0.0, 21.93], [-3.12, 1.68, 22.77], [-1.7, 3.37, 23.64], [-3.95, 0.08, 25.77], [-1.1, 1.73, 26.64], [-3.99, 3.46, 27.47], [-18.96, 4.93, 6.85], [-20.38, 1.6, 7.63], [-18.94, 3.26, 8.55], [-21.1, 5.02, 10.73], [-18.23, 1.68, 11.58], [-21.07, 3.35, 12.43], [-18.91, 0.0, 14.46], [-20.39, 1.68, 15.31], [-18.91, 3.35, 16.16], [-21.07, 0.0, 18.2], [-18.23, 1.68, 19.05], [-21.07, 3.35, 19.9], [-18.91, 0.0, 21.93], [-20.37, 1.69, 22.77], [-18.94, 3.37, 23.63], [-21.2, 0.07, 25.73], [-18.25, 1.71, 26.61], [-21.25, 3.44, 27.42], [-1.27, 0.3, 54.59], [-1.27, 2.36, 54.58], [-3.07, 1.33, 53.0], [-3.07, 3.85, 52.06], [-1.27, 1.33, 51.11], [-1.27, 3.85, 50.18], [-3.06, 2.81, 48.6], [-3.06, 4.87, 48.59], [-1.27, 1.45, 45.53], [-1.27, 3.51, 45.51], [-3.06, 2.47, 43.94], [-3.06, 4.99, 43.01], [-1.27, 2.47, 42.05], [-1.27, 4.99, 41.13], [-3.06, 3.95, 39.55], [-3.06, 0.98, 39.53], [-1.27, 2.59, 36.48], [-1.27, 4.65, 36.46], [-3.06, 3.61, 34.89], [-3.07, 1.09, 33.95], [-1.27, 3.61, 33.0], [-1.27, 1.1, 32.08], [-3.04, 0.06, 30.48], [-3.07, 2.12, 30.49], [-4.86, 0.3, 54.59], [-4.87, 2.36, 54.58], [-6.66, 1.33, 53.0], [-6.66, 3.85, 52.06], [-4.86, 1.33, 51.11], [-4.86, 3.85, 50.18], [-6.66, 2.81, 48.6], [-6.66, 4.87, 48.59], [-4.86, 1.45, 45.53], [-4.86, 3.51, 45.51], [-6.66, 2.47, 43.94], [-6.66, 4.99, 43.01], [-4.86, 2.47, 42.05], [-4.86, 4.99, 41.13], [-6.66, 3.95, 39.55], [-6.66, 0.98, 39.53], [-4.86, 2.59, 36.48], [-4.86, 4.65, 36.46], [-6.66, 3.61, 34.89], [-6.66, 1.09, 33.94], [-4.86, 3.61, 33.0], [-4.86, 1.09, 32.07], [-6.65, 0.07, 30.45], [-6.66, 2.13, 30.49], [-8.45, 0.3, 54.59], [-8.46, 2.36, 54.58], [-10.25, 1.33, 53.0], [-10.25, 3.85, 52.06], [-8.46, 1.33, 51.11], [-8.45, 3.85, 50.18], [-10.25, 2.81, 48.6], [-10.25, 4.87, 48.59], [-8.45, 1.45, 45.53], [-8.45, 3.51, 45.51], [-10.25, 2.47, 43.94], [-10.25, 4.99, 43.01], [-8.45, 2.47, 42.05], [-8.45, 4.99, 41.13], [-10.25, 3.95, 39.55], [-10.25, 0.98, 39.53], [-8.45, 2.59, 36.48], [-8.45, 4.65, 36.46], [-10.25, 3.61, 34.89], [-10.25, 1.09, 33.95], [-8.45, 3.61, 33.0], [-8.46, 1.09, 32.06], [-10.27, 0.08, 30.46], [-10.26, 2.14, 30.49], [-12.05, 0.3, 54.59], [-12.05, 2.36, 54.58], [-13.85, 1.33, 53.0], [-13.85, 3.85, 52.06], [-12.05, 1.33, 51.11], [-12.05, 3.85, 50.18], [-13.84, 2.81, 48.6], [-13.84, 4.87, 48.59], [-12.05, 1.45, 45.53], [-12.05, 3.51, 45.51], [-13.84, 2.47, 43.94], [-13.84, 4.99, 43.01], [-12.05, 2.47, 42.05], [-12.05, 4.99, 41.13], [-13.84, 3.95, 39.55], [-13.84, 0.98, 39.53], [-12.05, 2.59, 36.48], [-12.05, 4.65, 36.46], [-13.84, 3.61, 34.89], [-13.84, 1.1, 33.96], [-12.05, 3.61, 33.0], [-12.05, 1.1, 32.08], [-13.87, 0.08, 30.49], [-13.85, 2.14, 30.5], [-15.64, 0.3, 54.59], [-15.65, 2.36, 54.58], [-17.44, 1.33, 53.0], [-17.44, 3.85, 52.06], [-15.64, 1.33, 51.11], [-15.64, 3.85, 50.18], [-17.44, 2.81, 48.6], [-17.44, 4.87, 48.59], [-15.64, 1.45, 45.53], [-15.64, 3.51, 45.51], [-17.44, 2.47, 43.94], [-17.44, 4.99, 43.01], [-15.64, 2.47, 42.05], [-15.64, 4.99, 41.13], [-17.44, 3.95, 39.55], [-17.44, 0.98, 39.53], [-15.64, 2.59, 36.48], [-15.64, 4.65, 36.46], [-17.44, 3.61, 34.89], [-17.44, 1.1, 33.96], [-15.64, 3.62, 33.01], [-15.64, 1.1, 32.09], [-17.44, 0.07, 30.52], [-17.44, 2.13, 30.5], [-19.23, 0.3, 54.59], [-19.24, 2.36, 54.58], [-21.03, 1.33, 53.0], [-21.03, 3.85, 52.06], [-19.24, 1.33, 51.11], [-19.23, 3.85, 50.18], [-21.03, 2.81, 48.6], [-21.03, 4.87, 48.59], [-19.23, 1.45, 45.53], [-19.23, 3.51, 45.51], [-21.03, 2.47, 43.94], [-21.03, 4.99, 43.01], [-19.23, 2.47, 42.05], [-19.23, 4.99, 41.13], [-21.03, 3.95, 39.55], [-21.03, 0.98, 39.53], [-19.23, 2.59, 36.48], [-19.23, 4.65, 36.46], [-21.03, 3.61, 34.89], [-21.03, 1.1, 33.96], [-19.23, 3.62, 33.01], [-19.23, 1.11, 32.09], [-21.01, 0.06, 30.51], [-21.04, 2.12, 30.49]], "relaxed_positions_A": [[-14.65, 4.93, 6.85], [-16.06, 1.6, 7.63], [-14.63, 3.26, 8.55], [-16.79, 5.02, 10.73], [-13.92, 1.68, 11.58], [-16.76, 3.35, 12.43], [-14.6, 0.0, 14.46], [-16.07, 1.68, 15.31], [-14.6, 3.35, 16.16], [-16.76, 0.0, 18.2], [-13.92, 1.68, 19.05], [-16.76, 3.35, 19.9], [-14.6, 0.0, 21.93], [-16.07, 1.68, 22.78], [-14.61, 3.36, 23.64], [-16.78, 0.05, 25.68], [-13.88, 1.71, 26.62], [-16.81, 3.42, 27.37], [-10.33, 4.93, 6.85], [-11.75, 1.6, 7.63], [-10.32, 3.26, 8.55], [-12.48, 5.02, 10.73], [-9.61, 1.68, 11.58], [-12.44, 3.35, 12.43], [-10.29, 0.0, 14.46], [-11.76, 1.68, 15.31], [-10.29, 3.35, 16.16], [-12.44, 0.0, 18.2], [-9.61, 1.68, 19.05], [-12.44, 3.35, 19.9], [-10.29, 0.0, 21.93], [-11.76, 1.68, 22.79], [-10.29, 3.36, 23.64], [-12.43, 0.04, 25.73], [-9.63, 1.72, 26.65], [-12.45, 3.42, 27.44], [-6.02, 4.93, 6.85], [-7.44, 1.6, 7.63], [-6.0, 3.26, 8.55], [-8.17, 5.02, 10.73], [-5.29, 1.68, 11.58], [-8.13, 3.35, 12.43], [-5.98, 0.0, 14.46], [-7.45, 1.68, 15.31], [-5.98, 3.35, 16.16], [-8.13, 0.0, 18.2], [-5.29, 1.68, 19.05], [-8.13, 3.35, 19.9], [-5.98, 0.0, 21.93], [-7.45, 1.67, 22.79], [-6.0, 3.36, 23.64], [-8.17, 0.04, 25.78], [-5.39, 1.74, 26.65], [-8.21, 3.43, 27.49], [-1.71, 4.93, 6.85], [-3.13, 1.6, 7.63], [-1.69, 3.26, 8.55], [-3.86, 5.02, 10.73], [-0.98, 1.68, 11.58], [-3.82, 3.35, 12.43], [-1.66, 0.0, 14.46], [-3.14, 1.68, 15.31], [-1.66, 3.35, 16.16], [-3.82, 0.0, 18.2], [-0.98, 1.68, 19.05], [-3.82, 3.35, 19.9], [-1.66, 0.0, 21.93], [-3.15, 1.68, 22.78], [-1.7, 3.36, 23.64], [-3.93, 0.07, 25.74], [-1.08, 1.73, 26.61], [-3.97, 3.46, 27.45], [-18.96, 4.93, 6.85], [-20.38, 1.6, 7.63], [-18.94, 3.26, 8.55], [-21.1, 5.02, 10.73], [-18.23, 1.68, 11.58], [-21.07, 3.35, 12.43], [-18.91, 0.0, 14.46], [-20.39, 1.68, 15.31], [-18.91, 3.35, 16.16], [-21.07, 0.0, 18.2], [-18.23, 1.68, 19.05], [-21.07, 3.35, 19.9], [-18.91, 0.0, 21.93], [-20.39, 1.68, 22.77], [-18.94, 3.36, 23.64], [-21.18, 0.07, 25.69], [-18.24, 1.71, 26.59], [-21.21, 3.45, 27.39], [-1.27, 0.3, 54.57], [-1.27, 2.36, 54.56], [-3.07, 1.33, 52.98], [-3.07, 3.84, 52.04], [-1.27, 1.33, 51.1], [-1.27, 3.84, 50.17], [-3.07, 2.81, 48.59], [-3.07, 4.87, 48.57], [-1.27, 1.45, 45.52], [-1.27, 3.51, 45.5], [-3.07, 2.47, 43.93], [-3.07, 4.99, 43.0], [-1.27, 2.47, 42.04], [-1.27, 4.98, 41.11], [-3.07, 3.95, 39.54], [-3.07, 0.98, 39.52], [-1.27, 2.59, 36.46], [-1.27, 4.65, 36.45], [-3.07, 3.61, 34.87], [-3.07, 1.09, 33.94], [-1.27, 3.61, 32.99], [-1.27, 1.09, 32.06], [-3.04, 0.06, 30.47], [-3.06, 2.13, 30.48], [-4.86, 0.3, 54.57], [-4.87, 2.36, 54.56], [-6.66, 1.33, 52.98], [-6.66, 3.84, 52.04], [-4.86, 1.33, 51.1], [-4.86, 3.84, 50.17], [-6.66, 2.81, 48.59], [-6.66, 4.87, 48.57], [-4.86, 1.45, 45.52], [-4.86, 3.51, 45.5], [-6.66, 2.47, 43.93], [-6.66, 4.99, 43.0], [-4.86, 2.47, 42.04], [-4.86, 4.98, 41.11], [-6.66, 3.95, 39.54], [-6.66, 0.98, 39.52], [-4.86, 2.59, 36.46], [-4.86, 4.65, 36.45], [-6.66, 3.61, 34.87], [-6.66, 1.09, 33.93], [-4.86, 3.61, 32.98], [-4.86, 1.09, 32.05], [-6.65, 0.07, 30.44], [-6.66, 2.14, 30.47], [-8.45, 0.3, 54.57], [-8.46, 2.36, 54.56], [-10.25, 1.33, 52.98], [-10.25, 3.84, 52.04], [-8.46, 1.33, 51.1], [-8.46, 3.84, 50.17], [-10.25, 2.81, 48.59], [-10.25, 4.87, 48.57], [-8.46, 1.45, 45.52], [-8.46, 3.51, 45.5], [-10.25, 2.47, 43.93], [-10.25, 4.99, 43.0], [-8.46, 2.47, 42.04], [-8.46, 4.98, 41.11], [-10.25, 3.95, 39.54], [-10.25, 0.98, 39.52], [-8.46, 2.59, 36.46], [-8.46, 4.65, 36.45], [-10.25, 3.61, 34.87], [-10.25, 1.09, 33.94], [-8.46, 3.61, 32.98], [-8.46, 1.09, 32.04], [-10.26, 0.07, 30.45], [-10.26, 2.14, 30.47], [-12.05, 0.3, 54.57], [-12.05, 2.36, 54.56], [-13.85, 1.33, 52.98], [-13.85, 3.84, 52.04], [-12.05, 1.33, 51.1], [-12.05, 3.84, 50.17], [-13.85, 2.81, 48.59], [-13.85, 4.87, 48.57], [-12.05, 1.45, 45.52], [-12.05, 3.51, 45.5], [-13.85, 2.47, 43.93], [-13.85, 4.99, 43.0], [-12.05, 2.47, 42.04], [-12.05, 4.98, 41.11], [-13.85, 3.95, 39.54], [-13.85, 0.98, 39.52], [-12.05, 2.59, 36.46], [-12.05, 4.65, 36.45], [-13.85, 3.61, 34.87], [-13.84, 1.1, 33.95], [-12.05, 3.61, 32.98], [-12.05, 1.1, 32.05], [-13.86, 0.07, 30.47], [-13.85, 2.14, 30.48], [-15.64, 0.3, 54.57], [-15.65, 2.36, 54.56], [-17.44, 1.33, 52.98], [-17.44, 3.84, 52.04], [-15.64, 1.33, 51.1], [-15.64, 3.84, 50.17], [-17.44, 2.81, 48.59], [-17.44, 4.87, 48.57], [-15.64, 1.45, 45.52], [-15.64, 3.51, 45.5], [-17.44, 2.47, 43.93], [-17.44, 4.99, 43.0], [-15.64, 2.47, 42.04], [-15.64, 4.98, 41.11], [-17.44, 3.95, 39.54], [-17.44, 0.98, 39.52], [-15.64, 2.59, 36.46], [-15.64, 4.65, 36.45], [-17.44, 3.61, 34.87], [-17.44, 1.1, 33.96], [-15.64, 3.61, 32.99], [-15.64, 1.1, 32.07], [-17.44, 0.06, 30.5], [-17.44, 2.13, 30.48], [-19.23, 0.3, 54.57], [-19.24, 2.36, 54.56], [-21.03, 1.33, 52.98], [-21.03, 3.84, 52.04], [-19.24, 1.33, 51.1], [-19.24, 3.84, 50.17], [-21.03, 2.81, 48.59], [-21.03, 4.87, 48.57], [-19.24, 1.45, 45.52], [-19.24, 3.51, 45.5], [-21.03, 2.47, 43.93], [-21.03, 4.99, 43.0], [-19.24, 2.47, 42.04], [-19.24, 4.98, 41.11], [-21.03, 3.95, 39.54], [-21.03, 0.98, 39.52], [-19.24, 2.59, 36.46], [-19.24, 4.65, 36.45], [-21.03, 3.61, 34.87], [-21.03, 1.1, 33.95], [-19.24, 3.61, 32.99], [-19.23, 1.1, 32.07], [-21.02, 0.05, 30.5], [-21.03, 2.12, 30.48]], "largest_force_eV_per_A": 0.026}, "run_times": ["structure search with the learned potential PET-MAD and D3 (234 atoms): 233 s on 16 vCPUs (AMD EPYC).", "r²SCAN+rVV10 potentials and edges of a bulk crystal in our DFT code, 2 runs (3 to 8 atoms): 8 to 14 s each on 16 vCPUs (AMD EPYC, Intel Xeon).", "HSE06 band edges of a bulk crystal in our DFT code, 2 runs (3 to 8 atoms): 9 to 12 s each on 16 vCPUs (AMD EPYC).", "r²SCAN+rVV10 relaxation of a slab in our DFT code, 3 runs (90 to 234 atoms): 144 to 1,603 s each on 16 vCPUs (AMD EPYC, Intel Xeon).", "r²SCAN+rVV10 single point of a slab in our DFT code, 3 runs (90 to 234 atoms): 70 to 659 s each on 16 vCPUs (AMD EPYC, Intel Xeon)."]}